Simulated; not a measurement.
{"series": "Adsorption of the compounds M(acac)2 on hydroxylated α-Al₂O₃(0001), with 15.3 bridging OH per nm²", "what_changes": "the central atom M", "about": "These values are gathered from the members' own records, and the series may have further members that aren't given here. A pair of members is compared in the methods that have both. The methods disagree on it if two put it in opposite orders, each by more than any stated margin, and it's otherwise too close to tell if one is within that margin. Signs are counted likewise. A percentage is null where the mean size is within the margin. Agreement between methods doesn't show that they're right.", "quantities": [{"quantity": "adsorption energy, in eV", "methods_and_checks": ["Plane-wave PAW DFT, with one adsorbate in a periodic slab's cell. A learned potential proposed the poses, r²SCAN+rVV10 relaxed the best, and the other functionals took its lowest structure, which they relaxed again on metals and left as it was elsewhere, so another form may be lower in them. Each value is for the lowest structure found in which the adsorbate stays whole, counted from the clean slab and the free adsorbate, and is negative for binding. A member that reacted in every start, or in effect in its lowest structure, is missing. Reactions weren't searched for and no barrier was calculated, so a member with no remark on a lower product may be only metastable too. Members can also differ in their cell, as each one's coverage shows, and unlike surfaces in their slab's thickness and in how fully they're ended."], "members": [{"member": "Co(acac)2", "note": "0.7 per nm²; Co bonded to the surface's O at 2.10 Å, hydrogen-bonded; its class is unchecked against measurements", "r²SCAN+rVV10": -1.82, "rev-vdW-DF2": -1.5, "RPBE-D3": -1.72, "HSE06-D3": -1.98, "ωB97M-V": -2.04}, {"member": "Ni(acac)2", "note": "0.7 per nm²; hydrogen-bonded; its class is unchecked against measurements", "r²SCAN+rVV10": -1.69, "rev-vdW-DF2": -1.49, "RPBE-D3": -1.7, "HSE06-D3": -1.86, "ωB97M-V": -1.81}, {"member": "Cu(acac)2", "note": "0.7 per nm²; Cu partly bonded to the surface's O at 2.42 Å, hydrogen-bonded; its class is unchecked against measurements", "r²SCAN+rVV10": -1.94, "rev-vdW-DF2": -1.7, "RPBE-D3": -1.93, "HSE06-D3": -2.12, "ωB97M-V": -2.05}, {"member": "Zn(acac)2", "note": "0.7 per nm²; Zn bonded to the surface's O at 2.05 Å, hydrogen-bonded; its class is unchecked against measurements", "r²SCAN+rVV10": -2.01, "rev-vdW-DF2": -1.75, "RPBE-D3": -2.0, "HSE06-D3": -2.14, "ωB97M-V": -2.08}, {"member": "Pd(acac)2", "note": "0.7 per nm²; hydrogen-bonded; its class is unchecked against measurements", "r²SCAN+rVV10": -1.65, "rev-vdW-DF2": -1.41, "RPBE-D3": -1.68, "HSE06-D3": -1.79, "ωB97M-V": -1.75}, {"member": "Sn(acac)2", "note": "0.7 per nm²; Sn partly bonded to the surface's O at 2.58 Å, hydrogen-bonded; its class is unchecked against measurements", "r²SCAN+rVV10": -1.46, "rev-vdW-DF2": -1.32, "RPBE-D3": -1.41, "HSE06-D3": -1.59, "ωB97M-V": -1.52}, {"member": "Pt(acac)2", "note": "0.7 per nm²; hydrogen-bonded; its class is unchecked against measurements", "r²SCAN+rVV10": -1.63, "rev-vdW-DF2": -1.4, "RPBE-D3": -1.68, "HSE06-D3": -1.79, "ωB97M-V": -1.72}], "agreement": {"margin": 0.05, "all methods": {"on_each_member's_sign": {"agree": 7, "disagree": 0}, "on_each_pair's_order": {"agree": 12, "disagree": 0, "too_close_to_tell": 9}}, "rev-vdW-DF2 against r²SCAN+rVV10": {"on_each_member's_sign": {"agree": 7, "disagree": 0}, "on_each_pair's_order": {"agree": 17, "disagree": 0, "too_close_to_tell": 4}, "mean_difference": 0.233, "mean_absolute_difference_as_percent_of_the_mean_size": 13.4, "mean_absolute_difference_in_changes_between_members_as_percent_of_their_mean_size": 27.5}, "RPBE-D3 against r²SCAN+rVV10": {"on_each_member's_sign": {"agree": 7, "disagree": 0}, "on_each_pair's_order": {"agree": 15, "disagree": 0, "too_close_to_tell": 6}, "mean_difference": 0.0114, "mean_absolute_difference_as_percent_of_the_mean_size": 2.1, "mean_absolute_difference_in_changes_between_members_as_percent_of_their_mean_size": 25.8}, "HSE06-D3 against r²SCAN+rVV10": {"on_each_member's_sign": {"agree": 7, "disagree": 0}, "on_each_pair's_order": {"agree": 18, "disagree": 0, "too_close_to_tell": 3}, "mean_difference": -0.153, "mean_absolute_difference_as_percent_of_the_mean_size": 8.8, "mean_absolute_difference_in_changes_between_members_as_percent_of_their_mean_size": 10.2}, "ωB97M-V against r²SCAN+rVV10": {"on_each_member's_sign": {"agree": 7, "disagree": 0}, "on_each_pair's_order": {"agree": 16, "disagree": 0, "too_close_to_tell": 5}, "mean_difference": -0.11, "mean_absolute_difference_as_percent_of_the_mean_size": 6.3, "mean_absolute_difference_in_changes_between_members_as_percent_of_their_mean_size": 24.6}}}]}